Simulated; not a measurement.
{"material": "P6₃/mmc Nb₄AlC₃(0001) on P2₁/c Ba₃P₁₄(011)", "family": "metals on semiconductors and insulators", "design": {"substrate": "Ba3P14", "film": "Nb4AlC3", "fit": 1}, "method": "One abrupt interface between two stoichiometric slabs in vacuum, at 0 K, with the film strained to the substrate. Indices are on the axes of each space group's standard setting. Each crystal was relaxed beforehand in r²SCAN+rVV10 in VASP. The learned potential PET-MAD ranked its faces and endings, and with D3 chose the arrangement, and but for magnetic metals and some other magnets set the film's thinning and inner displacements and each slab's far face, which DFT holds as they are. r²SCAN+rVV10 in our DFT code (PAW, 480 eV, dipole correction) relaxed up to 6 Å on each side of the interface, and the same atoms of each slab alone, for up to three pairs of endings. The values are those of the pair with the highest work of separation less the cost of its two cuts, which is the potential's less what the bare slabs gain in DFT. Band edges are those of the unstrained bulk crystals in HSE06, plus any spin–orbit shift from r²SCAN in VASP, lined up by the atoms' potentials in each slab's middle, and followed to the interface along any field there.", "check_against_measurements": {"summary": "The barriers were compared with published measurements on 249 pairs, whatever face was measured and with a pair's two barriers related by its measured gap, and were 0.45 eV off for electrons and 0.53 for holes (root mean square), with the largest misses on wide gaps. Their differences between two substrates under one metal beat predicting none, though for electrons only narrowly without the gaps of over 5 eV, but those between two metals on one substrate didn't: they were 0.44 eV off against 0.38, though 70% of those measured at 0.2 eV or more had the right sign. The works were compared with those of 62 pairs, mostly from liquid drops on ceramics or glass and then raised by 28% (the median by which the solid metals' calculated surface energies exceed their liquids' measured surface tensions), and were 0.76 J/m² too high on average, most of all on nitrides, SiC and diamond, and their differences were worse than predicting none (1.04 against 0.54 J/m²). The dipole is unchecked. Where two metals' barriers were calculated to differ by 0.65 eV or more, the measured difference was typically a third of that, so a ranking of metals is the calculation's, and may not hold in real contacts. The 25 electron barriers that were calculated at 0.6 eV or less, with 1.5 eV or more for holes, were 0.5 eV too low on average. About a fifth of the library was added after this comparison: most of its magnets, ordered alloys and semimetals, every crystal of over 24 atoms, and those with Pr, Nd or a noble gas. Eleven electron barriers with those metals, seven of them Cr's, were then 0.77 eV off, or 0.43 without Cr on BN, which was 2.2 eV too low. Three more were stopped unfinished.", "properties": {"electron barrier": {"bar": "missed, with an error in a change of substrate of 0.63 eV, against a bar of 0.40 and 1.31 for predicting no change", "least_change_taken_as_resolved": "0.65 eV"}, "hole barrier": {"bar": "missed, with an error in a change of substrate of 0.80 eV, against a bar of 0.40 and 1.71 for predicting no change", "least_change_taken_as_resolved": "0.8 eV"}}, "failed": {"a barrier's change between two metals on one substrate": "an error of 0.44 eV, against a bar of 0.40 and 0.38 for predicting no change", "work of separation": "an error in a change of 1.04 J/m², against a bar of 0.45 and 0.54 for predicting no change"}}, "known_limit": "Against measurements of liquid metals on crystals with a gap, this method's works of separation did worse than predicting no change. They are those of ideal, clean faces, and can be many times the measured ones, above all on diamond, SiC and nitrides.", "warnings": ["Only those faces of Ba₃P₁₄ that have small cells were tried, so it may have one of lower energy.", "Nothing tests how far the two crystals would react in time, or whether this interface could be grown. Other faces, endings or oxygen contents can give very different values."], "caution": "Some of these results are doubtful; see the notes after them.", "substrate": {"formula": "Ba3P14", "space_group": "P2_1/c", "lattice_lengths_A": [6.536, 12.994, 11.892], "face": "(011)", "cells_in_the_ending": 1, "outer_planes_before_relaxing": "P, BaP at 1.2 Å, P at 1.5 Å, P at 2.0 Å (the cut goes through a plane of P₂, and leaves it partly filled, with P)", "on_the_relaxed_bare_face": "each element's outermost atom lies at a depth of 0.0 Å for P and 1.5 Å for Ba", "hse06_gap_eV": 2.43, "r2scan_rvv10_gap_without_spin_orbit_coupling_eV": 1.98, "spin_orbit_coupling_included": true, "bare_ionisation_energy_eV": 5.39, "bare_electron_affinity_eV": 2.96}, "film": {"formula": "Nb4AlC3", "space_group": "P6_3/mmc", "lattice_lengths_A": [3.135, 3.135, 24.262], "face": "(0001)", "cells_in_the_ending": 1, "outer_planes_before_relaxing": "Nb, C at 1.2 Å, Nb at 2.5 Å", "on_the_relaxed_bare_face": "each element's outermost atom lies at a depth of 0.0 Å for Nb, 1.1 Å for C and 9.6 Å for Al", "note": "The lattice lengths are the unstrained crystal's, and the bare levels the strained film's.", "bare_work_function_eV": 4.58}, "fit": "12 cells of Nb₄AlC₃(0001) on 1 of Ba₃P₁₄(011), with [11-20] along [100], in 107.1 Å² and 198 atoms; the film is strained by +4.3% and +0.6% in the plane and −1.8% along its normal", "values": {"electron_barrier_eV": 1.03, "hole_barrier_eV": 1.41, "work_of_separation_J_per_m2": 2.3, "shortest_distance_across_A": 2.45, "interface_dipole_eV": 0.59}, "standard_errors": {}, "definitions": {"electron_barrier_eV": "The substrate's conduction edge less the Fermi level.", "hole_barrier_eV": "The Fermi level less the substrate's valence edge.", "work_of_separation_J_per_m2": "The energy to part the interface into two relaxed slabs, with the film still strained.", "shortest_distance_across_A": "The shortest distance between an atom of the substrate and one of the film.", "interface_dipole_eV": "How far joining raises the film's levels against the substrate's, from where a common vacuum level puts them."}, "search": ["the learned potential PET-MAD, with D3's dispersion, relaxed 32 placings of 2 pairs of endings, and has a work of separation of 2.58 J/m² for this one", "Ba₃P₁₄ ends, before relaxing and in one cell of its face, in P, BaP at 1.2 Å, P at 1.5 Å, P at 2.0 Å (the cut goes through a plane of P₂, and leaves it partly filled, with P)", "Nb₄AlC₃ ends, before relaxing and in one cell of its face, in Nb, C at 1.2 Å, Nb at 2.5 Å"], "other_endings": [], "bonding": "shortest distance across 2.45 Å (Nb–P, the film's atom first); contacts within 1.17 times their covalent radii and 0.7 Å of both atoms' shortest: Nb–P 19.6 per nm² at 2.45–2.91 Å", "structure": {"cell_A": [[6.536, 0.0, 0.0], [-0.079, 16.387, 0.0], [0.0, 0.0, 50.4]], "symbols": "P P Ba P P P P P P P Ba P P P P P Ba Ba P P P P P Ba P P P P P P P P Ba P P Ba P P P P P P P Ba P P P P P P Ba Ba P P P P P Ba P P P P P P P P Ba P P Ba P P P P P P P P Ba P P P P P Ba Ba P P P P P Ba P P P P P P P Ba P P Al Nb C Nb C Nb C Nb Al Nb C Nb C Nb C Nb Al Nb C Nb C Nb C Nb Al Nb C Nb C Nb C Nb Al Nb C Nb C Nb C Nb Al Nb C Nb C Nb C Nb Al Nb C Nb C Nb C Nb Al Nb C Nb C Nb C Nb Al Nb C Nb C Nb C Nb Al Nb C Nb C Nb C Nb Al Nb C Nb C Nb C Nb Al Nb C Nb C Nb C Nb", "substrate_atoms": 102, "positions_from_the_learned_potential_A": [[4.07, 11.39, 7.0], [2.62, 12.72, 7.81], [1.8, 9.46, 8.47], [5.43, 11.33, 8.71], [5.77, 13.47, 9.09], [3.74, 14.06, 9.2], [0.5, 6.12, 9.54], [2.55, 6.59, 10.04], [4.07, 10.75, 10.35], [2.62, 12.31, 10.09], [1.18, 15.76, 10.47], [5.82, 7.81, 10.44], [5.3, 1.7, 10.91], [0.72, 9.05, 11.47], [6.01, 5.81, 11.5], [2.2, 7.53, 12.0], [3.24, 4.07, 12.02], [6.4, 12.14, 12.07], [4.1, 0.33, 12.14], [0.24, 2.2, 12.4], [5.55, 15.29, 12.78], [0.91, 6.11, 13.07], [0.51, 0.3, 13.65], [5.05, 8.33, 13.81], [3.47, 12.19, 13.81], [2.03, 13.77, 13.86], [3.75, 1.39, 14.03], [5.77, 1.99, 14.44], [2.46, 10.35, 14.57], [3.96, 5.45, 14.92], [0.44, 10.9, 15.04], [0.8, 13.01, 15.52], [4.48, 15.01, 15.77], [2.56, 6.71, 15.98], [3.74, 11.55, 15.99], [1.82, 3.24, 16.2], [5.5, 5.24, 16.45], [5.86, 7.36, 16.93], [2.34, 12.8, 17.05], [3.84, 7.9, 17.4], [0.53, 16.27, 17.53], [2.63, 0.47, 17.94], [4.27, 4.48, 18.11], [1.25, 9.93, 18.16], [2.83, 6.07, 18.16], [5.87, 1.56, 18.32], [5.33, 12.09, 18.87], [0.73, 2.91, 19.26], [6.06, 16.01, 19.5], [2.27, 1.48, 19.86], [3.15, 14.28, 19.94], [6.46, 6.08, 19.94], [4.11, 10.69, 20.03], [0.24, 12.55, 20.38], [5.65, 9.26, 20.63], [1.05, 0.08, 21.02], [0.51, 10.61, 21.56], [5.13, 2.24, 21.73], [3.55, 6.1, 21.73], [2.1, 7.69, 21.78], [3.75, 11.7, 21.95], [5.77, 12.29, 22.36], [2.54, 4.27, 22.49], [3.96, 15.75, 22.83], [0.52, 4.81, 22.96], [0.88, 6.93, 23.44], [4.56, 8.93, 23.69], [2.64, 0.62, 23.9], [3.82, 5.46, 23.91], [1.82, 13.54, 24.12], [5.5, 15.54, 24.37], [5.94, 1.27, 24.85], [2.42, 6.72, 24.97], [3.92, 1.82, 25.32], [0.61, 10.18, 25.45], [2.63, 10.78, 25.86], [4.27, 14.78, 26.02], [2.83, 16.37, 26.08], [1.33, 3.84, 26.08], [5.87, 11.81, 26.37], [6.16, 6.3, 28.11], [0.75, 13.12, 27.35], [6.13, 9.82, 27.43], [2.3, 11.66, 27.85], [3.11, 7.77, 28.07], [-0.03, 16.23, 27.65], [4.8, 4.76, 27.47], [0.83, 5.49, 29.7], [5.64, 2.98, 28.24], [1.11, 10.16, 28.94], [1.02, 3.41, 29.17], [5.11, 12.1, 29.89], [4.05, 15.25, 29.87], [2.23, 16.34, 30.2], [4.38, 4.26, 31.77], [6.28, 5.27, 31.84], [4.31, 9.65, 31.93], [1.16, 13.03, 31.75], [1.17, 15.21, 31.89], [5.73, 1.47, 30.93], [4.36, 14.98, 32.02], [2.67, 1.37, 31.95], [2.66, 16.09, 43.4], [1.11, 0.59, 41.23], [1.04, 15.15, 40.08], [2.68, 16.06, 38.79], [1.12, 0.56, 37.48], [1.02, 15.07, 36.18], [2.67, 15.99, 34.93], [1.17, 0.5, 33.81], [1.04, 13.36, 43.4], [5.95, 14.25, 41.23], [5.96, 12.42, 40.08], [1.05, 13.33, 38.79], [5.95, 14.2, 37.5], [5.94, 12.37, 36.18], [1.05, 13.24, 34.96], [5.96, 14.18, 33.7], [5.93, 16.09, 43.4], [4.38, 0.59, 41.23], [4.31, 15.15, 40.08], [5.94, 16.06, 38.79], [4.39, 0.56, 37.48], [4.34, 15.08, 36.2], [5.94, 15.98, 34.89], [4.3, 0.45, 33.78], [4.31, 13.36, 43.4], [2.68, 14.25, 41.23], [2.69, 12.42, 40.08], [4.32, 13.33, 38.79], [2.68, 14.21, 37.49], [2.73, 12.38, 36.19], [4.35, 13.28, 34.87], [2.68, 14.17, 33.69], [2.69, 10.63, 43.4], [1.06, 11.52, 41.23], [1.07, 9.69, 40.08], [2.7, 10.59, 38.79], [1.07, 11.48, 37.48], [1.08, 9.64, 36.15], [2.7, 10.55, 34.85], [1.06, 11.54, 33.78], [1.07, 7.9, 43.4], [5.98, 8.79, 41.23], [5.99, 6.96, 40.08], [1.08, 7.86, 38.79], [5.98, 8.77, 37.49], [5.99, 6.97, 36.17], [1.08, 7.83, 34.86], [5.93, 8.76, 33.72], [5.96, 10.63, 43.4], [4.33, 11.52, 41.23], [4.34, 9.69, 40.08], [5.97, 10.59, 38.79], [4.33, 11.48, 37.51], [4.34, 9.66, 36.23], [5.97, 10.55, 34.85], [4.33, 11.4, 33.78], [4.34, 7.9, 43.4], [2.71, 8.79, 41.23], [2.72, 6.96, 40.08], [4.35, 7.86, 38.79], [2.71, 8.76, 37.48], [2.73, 6.94, 36.17], [4.35, 7.87, 34.85], [2.76, 8.75, 33.73], [2.72, 5.17, 43.4], [1.09, 6.05, 41.23], [1.1, 4.23, 40.08], [2.73, 5.13, 38.79], [1.09, 6.04, 37.48], [1.15, 4.19, 36.18], [2.74, 5.1, 34.84], [1.06, 6.02, 33.82], [1.09, 2.43, 43.4], [6.0, 3.32, 41.23], [6.01, 1.5, 40.08], [1.11, 2.4, 38.79], [6.01, 3.3, 37.48], [6.01, 1.46, 36.14], [1.13, 2.4, 34.85], [6.0, 3.38, 33.8], [5.98, 5.17, 43.4], [4.36, 6.05, 41.23], [4.37, 4.23, 40.08], [6.0, 5.13, 38.79], [4.36, 6.04, 37.49], [4.35, 4.21, 36.2], [6.0, 5.12, 34.97], [4.41, 5.98, 33.75], [4.36, 2.43, 43.4], [2.74, 3.32, 41.23], [2.74, 1.5, 40.08], [4.37, 2.4, 38.79], [2.74, 3.3, 37.5], [2.74, 1.5, 36.2], [4.38, 2.39, 34.87], [2.83, 3.23, 33.71]], "relaxed_positions_A": [[4.07, 11.39, 7.0], [2.62, 12.72, 7.81], [1.8, 9.46, 8.47], [5.43, 11.33, 8.71], [5.77, 13.47, 9.09], [3.74, 14.06, 9.2], [0.5, 6.12, 9.54], [2.55, 6.59, 10.04], [4.07, 10.75, 10.35], [2.62, 12.31, 10.09], [1.18, 15.76, 10.47], [5.82, 7.81, 10.44], [5.3, 1.7, 10.91], [0.72, 9.05, 11.47], [6.01, 5.81, 11.5], [2.2, 7.53, 12.0], [3.24, 4.07, 12.02], [6.4, 12.14, 12.07], [4.1, 0.33, 12.14], [0.24, 2.2, 12.4], [5.55, 15.29, 12.78], [0.91, 6.11, 13.07], [0.51, 0.3, 13.65], [5.05, 8.33, 13.81], [3.47, 12.19, 13.81], [2.03, 13.77, 13.86], [3.75, 1.39, 14.03], [5.77, 1.99, 14.44], [2.46, 10.35, 14.57], [3.96, 5.45, 14.92], [0.44, 10.9, 15.04], [0.8, 13.01, 15.52], [4.48, 15.01, 15.77], [2.56, 6.71, 15.98], [3.74, 11.55, 15.99], [1.82, 3.24, 16.2], [5.5, 5.24, 16.45], [5.86, 7.36, 16.93], [2.34, 12.8, 17.05], [3.84, 7.9, 17.4], [0.53, 16.27, 17.53], [2.63, 0.47, 17.94], [4.27, 4.48, 18.11], [1.25, 9.93, 18.16], [2.83, 6.07, 18.16], [5.87, 1.56, 18.32], [5.33, 12.09, 18.87], [0.73, 2.91, 19.26], [6.06, 16.01, 19.5], [2.27, 1.48, 19.86], [3.15, 14.28, 19.94], [6.46, 6.08, 19.94], [4.11, 10.69, 20.03], [0.24, 12.55, 20.38], [5.65, 9.26, 20.63], [1.05, 0.08, 21.02], [0.51, 10.61, 21.56], [5.13, 2.24, 21.73], [3.55, 6.1, 21.73], [2.1, 7.69, 21.78], [3.75, 11.7, 21.95], [5.77, 12.29, 22.36], [2.54, 4.27, 22.49], [3.96, 15.75, 22.83], [0.52, 4.81, 22.96], [0.88, 6.93, 23.44], [4.56, 8.93, 23.69], [2.64, 0.62, 23.9], [3.82, 5.46, 23.91], [1.82, 13.54, 24.12], [5.5, 15.54, 24.37], [5.94, 1.27, 24.85], [2.42, 6.72, 24.97], [3.92, 1.82, 25.32], [0.61, 10.18, 25.45], [2.63, 10.78, 25.86], [4.27, 14.78, 26.02], [2.83, 16.37, 26.08], [1.33, 3.84, 26.08], [5.86, 11.83, 26.36], [6.1, 6.36, 28.08], [0.75, 13.13, 27.34], [6.12, 9.84, 27.43], [2.31, 11.68, 27.84], [3.03, 7.69, 28.27], [-0.04, 16.23, 27.66], [4.83, 4.77, 27.38], [0.69, 5.66, 29.79], [5.71, 3.04, 28.23], [1.11, 10.2, 28.92], [1.03, 3.59, 29.21], [5.13, 12.11, 29.92], [4.04, 15.24, 29.85], [2.22, 16.32, 30.18], [4.41, 4.25, 31.78], [6.26, 5.42, 31.86], [4.26, 9.66, 31.91], [1.22, 13.04, 31.78], [1.17, 15.22, 31.87], [5.74, 1.48, 30.86], [4.36, 14.99, 32.0], [2.68, 1.35, 31.95], [2.66, 16.06, 43.42], [1.11, 0.56, 41.24], [1.04, 15.12, 40.1], [2.67, 16.02, 38.81], [1.11, 0.54, 37.5], [1.06, 15.07, 36.19], [2.66, 15.99, 34.94], [1.16, 0.49, 33.79], [1.04, 13.32, 43.42], [5.95, 14.21, 41.24], [5.95, 12.39, 40.1], [1.05, 13.29, 38.81], [5.94, 14.19, 37.5], [5.94, 12.36, 36.18], [1.03, 13.22, 34.96], [5.91, 14.19, 33.71], [5.93, 16.06, 43.42], [4.38, 0.56, 41.24], [4.31, 15.12, 40.1], [5.94, 16.02, 38.81], [4.38, 0.54, 37.5], [4.29, 15.08, 36.19], [5.94, 15.96, 34.92], [4.31, 0.45, 33.79], [4.3, 13.32, 43.42], [2.68, 14.21, 41.24], [2.69, 12.39, 40.1], [4.32, 13.29, 38.81], [2.68, 14.19, 37.51], [2.72, 12.36, 36.16], [4.34, 13.26, 34.9], [2.69, 14.17, 33.71], [2.68, 10.59, 43.42], [1.06, 11.48, 41.24], [1.07, 9.66, 40.1], [2.7, 10.56, 38.81], [1.06, 11.46, 37.51], [1.07, 9.64, 36.16], [2.7, 10.54, 34.87], [1.05, 11.51, 33.76], [1.06, 7.86, 43.42], [5.97, 8.75, 41.24], [5.98, 6.93, 40.1], [1.07, 7.83, 38.81], [5.97, 8.74, 37.5], [5.97, 6.93, 36.18], [1.07, 7.82, 34.9], [5.93, 8.75, 33.74], [5.95, 10.59, 43.42], [4.32, 11.48, 41.24], [4.33, 9.66, 40.1], [5.96, 10.56, 38.81], [4.33, 11.46, 37.52], [4.33, 9.65, 36.19], [5.96, 10.54, 34.88], [4.33, 11.39, 33.76], [4.33, 7.86, 43.42], [2.7, 8.75, 41.24], [2.71, 6.93, 40.1], [4.34, 7.83, 38.81], [2.7, 8.74, 37.5], [2.74, 6.93, 36.17], [4.35, 7.85, 34.86], [2.74, 8.74, 33.74], [2.71, 5.13, 43.42], [1.08, 6.02, 41.24], [1.09, 4.19, 40.1], [2.72, 5.1, 38.81], [1.09, 6.01, 37.51], [1.12, 4.2, 36.17], [2.74, 5.07, 34.89], [1.07, 6.0, 33.83], [1.09, 2.4, 43.42], [6.0, 3.29, 41.24], [6.01, 1.46, 40.1], [1.1, 2.37, 38.81], [6.01, 3.27, 37.5], [6.01, 1.44, 36.13], [1.12, 2.37, 34.89], [6.0, 3.35, 33.78], [5.98, 5.13, 43.42], [4.35, 6.02, 41.24], [4.36, 4.19, 40.1], [5.99, 5.1, 38.81], [4.35, 6.01, 37.52], [4.37, 4.2, 36.2], [5.98, 5.11, 34.95], [4.36, 5.95, 33.76], [4.36, 2.4, 43.42], [2.73, 3.29, 41.24], [2.74, 1.46, 40.1], [4.37, 2.37, 38.81], [2.73, 3.27, 37.5], [2.73, 1.48, 36.19], [4.38, 2.37, 34.89], [2.81, 3.22, 33.72]], "largest_force_eV_per_A": 0.058}, "notes_on_the_results": {"warnings": ["Ba₃P₁₄'s bare levels, and so the dipole, are those of its partly filled plane, and may be far from a real surface's. So may the line-up, where the crystals hardly bond.", "The joined cell has rearranged, moving an atom of P in Ba₃P₁₄ by 5.4 Å, and another search could end elsewhere.", "The crystals have begun to react or mix, and the values include that. These atoms have lost at least half of their shortest bonds to their own crystal, and are bonded to the other: 5 P of Ba₃P₁₄ (from P to Nb)."]}, "run_times": ["structure search with the learned potential PET-MAD and D3 (198 atoms): 536 s on 16 vCPUs (AMD EPYC).", "r²SCAN+rVV10 potentials and edges of a bulk crystal in our DFT code (34 atoms): 13 s on 16 vCPUs (AMD EPYC).", "HSE06 band edges of a bulk crystal in our DFT code (34 atoms): 10 s on 60 vCPUs (AMD EPYC).", "r²SCAN+rVV10 relaxation of a slab in our DFT code, 3 runs (96 to 198 atoms): 160 to 2,620 s each on 16 vCPUs (Intel Xeon).", "r²SCAN+rVV10 single point of a slab in our DFT code (198 atoms): 213 s on 60 vCPUs (Intel Xeon).", "r²SCAN+rVV10 single point of a slab in our DFT code, 2 runs (96 to 102 atoms): 180 to 218 s each on 16 vCPUs (Intel Xeon)."]}